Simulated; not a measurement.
{"material": "I4₁/amd Sn(100) on Imma Zn₂SnO₄(001) [spinel (100)]", "family": "metals on semiconductors and insulators", "design": {"substrate": "Zn2SnO4", "film": "Sn", "fit": 1}, "method": "One abrupt interface between two stoichiometric slabs in vacuum, at 0 K, with the film strained to the substrate. Indices are on the axes of each space group's standard setting. Each crystal was relaxed beforehand in r²SCAN+rVV10 in VASP. The learned potential PET-MAD ranked its faces and endings, and with D3 chose the arrangement, and but for magnetic metals and some other magnets set the film's thinning and inner displacements and each slab's far face, which DFT holds as they are. r²SCAN+rVV10 in our DFT code (PAW, 480 eV, dipole correction) relaxed up to 6 Å on each side of the interface, and the same atoms of each slab alone, for up to three pairs of endings. The values are those of the pair with the highest work of separation less the cost of its two cuts, which is the potential's less what the bare slabs gain in DFT. Band edges are those of the unstrained bulk crystals in HSE06, plus any spin–orbit shift from r²SCAN in VASP, lined up by the atoms' potentials in each slab's middle, and followed to the interface along any field there.", "check_against_measurements": {"summary": "The barriers were compared with published measurements on 249 pairs, whatever face was measured and with a pair's two barriers related by its measured gap, and were 0.45 eV off for electrons and 0.53 for holes (root mean square), with the largest misses on wide gaps. Their differences between two substrates under one metal beat predicting none, though for electrons only narrowly without the gaps of over 5 eV, but those between two metals on one substrate didn't: they were 0.44 eV off against 0.38, though 70% of those measured at 0.2 eV or more had the right sign. The works were compared with those of 62 pairs, mostly from liquid drops on ceramics or glass and then raised by 28% (the median by which the solid metals' calculated surface energies exceed their liquids' measured surface tensions), and were 0.76 J/m² too high on average, most of all on nitrides, SiC and diamond, and their differences were worse than predicting none (1.04 against 0.54 J/m²). The dipole is unchecked. Where two metals' barriers were calculated to differ by 0.65 eV or more, the measured difference was typically a third of that, so a ranking of metals is the calculation's, and may not hold in real contacts. The 25 electron barriers that were calculated at 0.6 eV or less, with 1.5 eV or more for holes, were 0.5 eV too low on average. About a fifth of the library was added after this comparison: most of its magnets, ordered alloys and semimetals, every crystal of over 24 atoms, and those with Pr, Nd or a noble gas. Eleven electron barriers with those metals, seven of them Cr's, were then 0.77 eV off, or 0.43 without Cr on BN, which was 2.2 eV too low. Three more were stopped unfinished.", "properties": {"electron barrier": {"bar": "missed, with an error in a change of substrate of 0.63 eV, against a bar of 0.40 and 1.31 for predicting no change", "least_change_taken_as_resolved": "0.65 eV"}, "hole barrier": {"bar": "missed, with an error in a change of substrate of 0.80 eV, against a bar of 0.40 and 1.71 for predicting no change", "least_change_taken_as_resolved": "0.8 eV"}}, "failed": {"a barrier's change between two metals on one substrate": "an error of 0.44 eV, against a bar of 0.40 and 0.38 for predicting no change", "work of separation": "an error in a change of 1.04 J/m², against a bar of 0.45 and 0.54 for predicting no change"}}, "known_limit": "Against measurements of liquid metals on crystals with a gap, this method's works of separation did worse than predicting no change. They are those of ideal, clean faces, and can be many times the measured ones, above all on diamond, SiC and nitrides. Our DFT code often warns that a k-mesh, which is shifted off Γ, lacks the crystal's symmetry. For 107 bulk crystals with that warning, the HSE06 gaps were within 0.1 eV of VASP's. Its effect on the slabs is untested.", "warnings": ["Zn₂SnO₄ is a small ordered cell, which stands for a crystal whose mixed atoms are usually disordered. Its gap and band edges may differ from a random one's by a few tenths of an eV.", "Nothing tests how far the two crystals would react in time, or whether this interface could be grown. Other faces, endings or oxygen contents can give very different values."], "caution": "Some of these results are doubtful; see the notes after them.", "substrate": {"formula": "Zn2SnO4", "space_group": "Imma", "lattice_lengths_A": [5.984, 6.236, 8.66], "face": "(001)", "cells_in_the_ending": 1, "outer_planes_before_relaxing": "Sn₂O₄, Zn at 1.2 Å, Zn₂O₄ at 2.2 Å", "on_the_relaxed_bare_face": "each element's outermost atom lies at a depth of 0.0 Å for O, 0.2 Å for Sn and 1.2 Å for Zn", "hse06_gap_eV": 2.82, "r2scan_rvv10_gap_without_spin_orbit_coupling_eV": 1.53, "spin_orbit_coupling_included": true, "bare_ionisation_energy_eV": 6.77, "bare_electron_affinity_eV": 3.95}, "film": {"formula": "Sn", "space_group": "I4_1/amd", "lattice_lengths_A": [5.836, 5.836, 3.185], "face": "(100)", "cells_in_the_ending": 1, "outer_planes_before_relaxing": "Sn₂, Sn₂ at 2.9 Å", "note": "The lattice lengths are the unstrained crystal's, and the bare levels the strained film's.", "bare_work_function_eV": 4.05}, "fit": "2 cells of Sn(100) on 1 of Zn₂SnO₄(001), with [010] along [100], in 37.3 Å² and 100 atoms; the film is strained by +2.5% and −2.1% in the plane and −0.2% along its normal", "values": {"electron_barrier_eV": 0.08, "hole_barrier_eV": 2.73, "work_of_separation_J_per_m2": 1.0, "shortest_distance_across_A": 2.17, "interface_dipole_eV": 0.02}, "standard_errors": {"work_of_separation_J_per_m2": 0.02, "electron_barrier_eV": 0.21, "hole_barrier_eV": 0.21, "interface_dipole_eV": 0.23, "shortest_distance_across_A": 0.05}, "definitions": {"electron_barrier_eV": "The substrate's conduction edge less the Fermi level.", "hole_barrier_eV": "The Fermi level less the substrate's valence edge.", "work_of_separation_J_per_m2": "The energy to part the interface into two relaxed slabs, with the film still strained.", "shortest_distance_across_A": "The shortest distance between an atom of the substrate and one of the film.", "interface_dipole_eV": "How far joining raises the film's levels against the substrate's, from where a common vacuum level puts them.", "standard_errors": "Rough allowances for tied endings, a field in a slab, charge in r²SCAN's bands or a semimetal's gap on the k-mesh. They aren't statistical, and leave out the method's own error."}, "search": ["the learned potential PET-MAD, with D3's dispersion, relaxed 32 placings of 2 pairs of endings, and has a work of separation of 0.99 J/m² for this one", "Zn₂SnO₄ ends, before relaxing and in one cell of its face, in Sn₂O₄, Zn at 1.2 Å, Zn₂O₄ at 2.2 Å", "Sn ends, before relaxing and in one cell of its face, in Sn₂, Sn₂ at 2.9 Å", "Zn₂SnO₄'s indices are on its ordered cell's axes, and its (001) is the (100) face of its parent spinel"], "other_endings": ["in the same DFT with Zn₂SnO₄ ending in Zn, Zn₂O₄ at 0.9 Å, Zn at 1.9 Å, which ranks 0.04 J/m² behind: electron barrier −0.07 eV, hole barrier 2.89 eV, dipole +0.22 eV and work of separation 0.95 J/m², with a bare ionisation energy of 6.71 eV for Zn₂SnO₄ and Sn–O nearest across (its joined cell's furthest atom, of Sn, moved 0.44 Å; less sure, for charge in r²SCAN's own bands, a negative barrier, a rearranged bare slab and a slab that may have changed form)", "another pair of endings ties with the first, in this ranking or in the potential's alone, so its values could have come first"], "bonding": "shortest distance across 2.17 Å (Sn–O, the film's atom first); contacts within 1.17 times their covalent radii and 0.7 Å of both atoms' shortest: Sn–O 10.7 per nm² at 2.17–2.32 Å, Sn–Sn 5.4 per nm² at 2.91–2.92 Å", "structure": {"cell_A": [[5.984, 0.0, 0.0], [0.0, 6.236, 0.0], [0.0, 0.0, 50.4]], "symbols": "Zn O O Zn Zn O O Zn O O Sn Sn O O Zn O O Zn Zn O O Zn O O Sn Sn O O Zn O O Zn Zn O O Zn O O Sn Sn O O Zn O O Zn Zn O O Zn O O Sn Sn O O Zn O O Zn Zn O O Zn O O Sn Sn O O Zn O O Zn Zn O O Zn O O Sn Sn O O Sn Sn Sn Sn Sn Sn Sn Sn Sn Sn Sn Sn Sn Sn Sn Sn", "substrate_atoms": 84, "positions_from_the_learned_potential_A": [[2.98, 4.68, 7.49], [5.98, 0.12, 7.74], [5.98, 2.99, 7.74], [1.31, 1.56, 7.88], [4.67, 1.56, 7.87], [2.99, 2.91, 7.92], [2.99, 0.2, 7.93], [5.98, 4.68, 8.6], [1.61, 1.56, 10.04], [4.38, 1.56, 10.04], [2.99, 3.1, 10.04], [2.99, 0.02, 10.04], [4.35, 4.68, 9.97], [1.63, 4.68, 9.96], [0.0, 1.56, 11.24], [2.99, 3.23, 12.07], [2.99, 6.12, 12.07], [4.49, 4.68, 12.16], [1.5, 4.68, 12.16], [0.0, 6.13, 12.29], [0.0, 3.22, 12.29], [2.99, 1.56, 13.11], [4.59, 4.68, 14.32], [1.4, 4.68, 14.32], [0.0, 0.0, 14.33], [0.0, 3.12, 14.33], [1.4, 1.56, 14.33], [4.59, 1.56, 14.33], [2.99, 4.68, 15.55], [0.0, 0.11, 16.37], [0.0, 3.01, 16.37], [1.5, 1.56, 16.49], [4.49, 1.56, 16.49], [2.99, 3.01, 16.62], [2.99, 0.11, 16.62], [0.0, 4.68, 17.44], [1.59, 1.56, 18.65], [4.39, 1.56, 18.65], [2.99, 3.12, 18.66], [2.99, 0.0, 18.66], [4.39, 4.68, 18.66], [1.59, 4.68, 18.66], [0.0, 1.56, 19.88], [2.99, 3.22, 20.7], [2.99, 6.13, 20.7], [4.49, 4.68, 20.82], [1.5, 4.68, 20.82], [0.0, 6.13, 20.95], [0.0, 3.22, 20.95], [2.99, 1.56, 21.77], [4.59, 4.68, 22.98], [1.4, 4.68, 22.98], [0.0, 0.0, 22.99], [0.0, 3.12, 22.99], [1.4, 1.56, 22.99], [4.59, 1.56, 22.99], [2.99, 4.68, 24.21], [0.0, 0.11, 25.03], [0.0, 3.01, 25.03], [1.5, 1.56, 25.15], [4.49, 1.56, 25.15], [2.99, 3.01, 25.28], [2.99, 0.11, 25.28], [0.0, 4.68, 26.1], [1.59, 1.56, 27.34], [4.39, 1.56, 27.34], [2.99, 3.13, 27.3], [2.99, 6.23, 27.3], [4.41, 4.68, 27.35], [1.58, 4.68, 27.35], [0.0, 1.56, 28.57], [2.99, 3.26, 29.33], [2.99, 6.1, 29.33], [4.5, 4.68, 29.5], [1.48, 4.68, 29.5], [5.98, 6.16, 29.72], [5.98, 3.2, 29.72], [3.0, 1.56, 30.23], [4.54, 4.68, 31.64], [1.45, 4.68, 31.64], [0.01, 0.02, 31.76], [0.0, 3.09, 31.76], [1.54, 1.56, 31.66], [4.45, 1.56, 31.67], [4.48, 2.91, 42.91], [1.49, 6.08, 42.91], [1.5, 1.23, 40.17], [4.49, 1.53, 40.16], [4.48, 3.03, 37.26], [1.54, 0.01, 37.22], [5.95, 0.09, 34.64], [2.99, 1.56, 33.44], [4.48, 6.02, 42.91], [1.49, 2.96, 42.91], [1.5, 4.35, 40.17], [4.49, 4.64, 40.16], [4.48, 6.14, 37.29], [1.54, 3.13, 37.24], [5.98, 3.21, 34.64], [2.99, 4.68, 33.2]], "relaxed_positions_A": [[2.98, 4.68, 7.49], [5.98, 0.12, 7.74], [5.98, 2.99, 7.74], [1.31, 1.56, 7.88], [4.67, 1.56, 7.87], [2.99, 2.91, 7.92], [2.99, 0.2, 7.93], [5.98, 4.68, 8.6], [1.61, 1.56, 10.04], [4.38, 1.56, 10.04], [2.99, 3.1, 10.04], [2.99, 0.02, 10.04], [4.35, 4.68, 9.97], [1.63, 4.68, 9.96], [0.0, 1.56, 11.24], [2.99, 3.23, 12.07], [2.99, 6.12, 12.07], [4.49, 4.68, 12.16], [1.5, 4.68, 12.16], [0.0, 6.13, 12.29], [0.0, 3.22, 12.29], [2.99, 1.56, 13.11], [4.59, 4.68, 14.32], [1.4, 4.68, 14.32], [0.0, 0.0, 14.33], [0.0, 3.12, 14.33], [1.4, 1.56, 14.33], [4.59, 1.56, 14.33], [2.99, 4.68, 15.55], [0.0, 0.11, 16.37], [0.0, 3.01, 16.37], [1.5, 1.56, 16.49], [4.49, 1.56, 16.49], [2.99, 3.01, 16.62], [2.99, 0.11, 16.62], [0.0, 4.68, 17.44], [1.59, 1.56, 18.65], [4.39, 1.56, 18.65], [2.99, 3.12, 18.66], [2.99, 0.0, 18.66], [4.39, 4.68, 18.66], [1.59, 4.68, 18.66], [0.0, 1.56, 19.88], [2.99, 3.22, 20.7], [2.99, 6.13, 20.7], [4.49, 4.68, 20.82], [1.5, 4.68, 20.82], [0.0, 6.13, 20.95], [0.0, 3.22, 20.95], [2.99, 1.56, 21.77], [4.59, 4.68, 22.98], [1.4, 4.68, 22.98], [0.0, 0.0, 22.99], [0.0, 3.12, 22.99], [1.4, 1.56, 22.99], [4.59, 1.56, 22.99], [2.99, 4.68, 24.21], [0.0, 0.11, 25.03], [0.0, 3.01, 25.03], [1.5, 1.56, 25.15], [4.49, 1.56, 25.15], [2.99, 3.01, 25.28], [2.99, 0.11, 25.28], [0.0, 4.68, 26.1], [1.59, 1.56, 27.32], [4.39, 1.56, 27.32], [2.99, 3.13, 27.3], [2.99, 6.23, 27.3], [4.4, 4.68, 27.33], [1.58, 4.68, 27.33], [0.0, 1.56, 28.58], [2.99, 3.25, 29.32], [2.99, 6.1, 29.32], [4.51, 4.68, 29.5], [1.48, 4.68, 29.5], [5.99, 6.16, 29.71], [5.99, 3.19, 29.71], [2.99, 1.56, 30.25], [4.53, 4.68, 31.61], [1.46, 4.67, 31.61], [0.0, 0.03, 31.76], [0.0, 3.09, 31.77], [1.55, 1.56, 31.65], [4.44, 1.56, 31.65], [4.48, 3.06, 42.98], [1.49, 6.23, 42.98], [1.5, 1.39, 40.24], [4.49, 1.68, 40.24], [4.46, 3.01, 37.31], [1.52, 0.05, 37.31], [5.97, 0.02, 34.68], [3.0, 1.56, 33.45], [4.48, 6.18, 42.98], [1.49, 3.11, 42.98], [1.5, 4.51, 40.24], [4.49, 4.8, 40.24], [4.46, 6.11, 37.32], [1.52, 3.18, 37.32], [5.99, 3.11, 34.68], [3.0, 4.67, 33.15]], "largest_force_eV_per_A": 0.02}, "notes_on_the_results": {"warnings": ["The Fermi level has reached r²SCAN's own conduction band, whose carriers hold it back, so the barriers are less sure. The edges are read just behind the relaxed atoms.", "The joined cell has rearranged, moving an atom of Sn in Sn by 2.0 Å, and another search could end elsewhere.", "In the joined cell, through much of the slab of Sn, some distances between neighbours have changed by about 0.4 Å beyond any strain, so it may no longer have the structure that is named."]}, "run_times": ["structure search with the learned potential PET-MAD and D3 (100 atoms): 408 s on 16 vCPUs (AMD EPYC).", "r²SCAN+rVV10 potentials and edges of a bulk crystal in our DFT code (14 atoms): 10 s on 16 vCPUs (AMD EPYC).", "HSE06 band edges of a bulk crystal in our DFT code (14 atoms): 15 s on 16 vCPUs (AMD EPYC).", "r²SCAN+rVV10 relaxation of a slab in our DFT code, 5 runs (16 to 100 atoms): 30 to 305 s each on 16 vCPUs (AMD EPYC, Intel Xeon).", "r²SCAN+rVV10 single point of a slab in our DFT code, 5 runs (16 to 100 atoms): 21 to 220 s each on 16 vCPUs (Intel Xeon)."]}